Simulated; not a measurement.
{"material": "F-43m GaP(110) on F-43m GaN(110)", "family": "junctions of semiconductors and insulators", "design": {"substrate": "GaN F-43m", "film": "GaP", "fit": 1}, "method": "One abrupt interface between two stoichiometric slabs in vacuum, at 0 K, with the film strained to the substrate. Indices are on the axes of each space group's standard setting. Each crystal was relaxed beforehand in r²SCAN+rVV10 in VASP. The learned potential PET-MAD ranked its faces and endings, and with D3 chose the arrangement, and but for magnetic metals and some other magnets set the film's thinning and inner displacements and each slab's far face, which DFT holds as they are. r²SCAN+rVV10 in our DFT code (PAW, 480 eV, dipole correction) relaxed up to 6 Å on each side of the interface, and the same atoms of each slab alone, for up to three pairs of endings. The values are those of the pair with the highest work of separation less the cost of its two cuts, which is the potential's less what the bare slabs gain in DFT. Band edges are those of the unstrained bulk crystals in HSE06, plus any spin–orbit shift from r²SCAN in VASP, lined up by the atoms' potentials in each slab's middle, and followed to the interface along any field there.", "check_against_measurements": {"summary": "The valence offsets were compared with published measurements on 103 pairs, whatever face was measured, and the conduction offsets on 40, many of them derived from measured gaps. They were 0.91 and 0.93 eV off (root mean square). Half of the valence offsets were within 0.38 eV, but 19 missed by over 1 eV, and the worst by 3.9 eV. Sorted afterwards, those with a face that is said to be made neutral by a partly filled plane, or with a warning of a field, did no better than predicting no change, and those with a gap of over 6 eV were about 1.2 eV off. The work and the dipole are unchecked. About a fifth of the library was added after this comparison: most of its magnets, ordered alloys and semimetals, every crystal of over 24 atoms, and those with Pr, Nd or a noble gas.", "properties": {"valence offset": {"bar": "missed, with a mean error in a change of 0.92 eV, against a bar of 0.35 and 1.76 for predicting no change", "least_change_taken_as_resolved": "0.95 eV"}, "conduction offset": {"bar": "missed, with a mean error in a change of 0.70 eV, against a bar of 0.35 and 1.42 for predicting no change", "least_change_taken_as_resolved": "0.95 eV"}}}, "known_limit": "Our DFT code often warns that a k-mesh, which is shifted off Γ, lacks the crystal's symmetry. For 107 bulk crystals with that warning, the HSE06 gaps were within 0.1 eV of VASP's. Its effect on the slabs is untested.", "warnings": ["Nothing tests whether the two crystals would react, or whether this interface could be grown. Other faces, endings or oxygen contents can give very different values."], "substrate": {"formula": "GaN", "space_group": "F-43m", "lattice_lengths_A": [4.497, 4.497, 4.497], "face": "(110)", "cells_in_the_ending": 1, "outer_planes_before_relaxing": "GaN, GaN at 1.6 Å", "hse06_gap_eV": 3.0, "r2scan_rvv10_gap_without_spin_orbit_coupling_eV": 2.14, "spin_orbit_coupling_included": true, "bare_ionisation_energy_eV": 6.66, "bare_electron_affinity_eV": 3.66}, "film": {"formula": "GaP", "space_group": "F-43m", "lattice_lengths_A": [5.434, 5.434, 5.434], "face": "(110)", "cells_in_the_ending": 1, "outer_planes_before_relaxing": "GaP, GaP at 1.9 Å", "note": "The lattice lengths are the unstrained crystal's, and the bare levels the strained film's.", "hse06_gap_eV": 2.21, "r2scan_rvv10_gap_without_spin_orbit_coupling_eV": 1.79, "spin_orbit_coupling_included": true, "bare_ionisation_energy_eV": 5.77, "bare_electron_affinity_eV": 3.56}, "fit": "2 cells of GaP(110) on 3 of GaN(110), with [001] along [1-1-2], in 42.9 Å² and 112 atoms; the film is strained by +1.3% and +1.3% in the plane and −0.5% along its normal", "values": {"valence_offset_eV": 1.29, "conduction_offset_eV": 0.5, "work_of_separation_J_per_m2": 1.7, "shortest_distance_across_A": 1.77, "interface_dipole_eV": 0.4, "alignment": "staggered (type II), with the lower conduction edge in GaN and the higher valence edge in GaP"}, "standard_errors": {}, "definitions": {"valence_offset_eV": "The film's valence edge less the substrate's.", "conduction_offset_eV": "The film's conduction edge less the substrate's.", "work_of_separation_J_per_m2": "The energy to part the interface into two relaxed slabs, with the film still strained.", "shortest_distance_across_A": "The shortest distance between an atom of the substrate and one of the film.", "interface_dipole_eV": "How far joining raises the film's levels against the substrate's, from where a common vacuum level puts them."}, "search": ["the learned potential PET-MAD, with D3's dispersion, relaxed 32 placings, and has a work of separation of 1.63 J/m² for this one", "GaN ends, before relaxing and in one cell of its face, in GaN, GaN at 1.6 Å", "GaP ends, before relaxing and in one cell of its face, in GaP, GaP at 1.9 Å"], "other_endings": [], "bonding": "shortest distance across 1.77 Å (P–N, the film's atom first); contacts within 1.17 times their covalent radii and 0.7 Å of both atoms' shortest: P–N 2.3 per nm² at 1.77 Å, Ga–N 4.7 per nm² at 1.93–2.06 Å, P–Ga 2.3 per nm² at 2.29 Å, Ga–Ga 2.3 per nm² at 2.49 Å", "structure": {"cell_A": [[3.18, 4.497, 0.0], [-6.359, 4.497, 0.0], [0.0, 0.0, 50.4]], "symbols": "Ga N Ga N Ga N Ga N Ga N Ga N Ga N Ga N Ga N Ga N Ga N Ga N Ga N Ga N Ga N Ga N Ga N Ga N Ga N Ga N Ga N Ga N Ga N Ga N Ga N Ga N Ga N Ga N Ga N Ga N Ga N Ga N Ga N Ga N Ga N Ga N Ga P Ga P Ga P Ga P Ga P Ga P Ga P Ga P Ga P Ga P Ga P Ga P Ga P Ga P Ga P Ga P Ga P Ga P Ga P Ga P", "substrate_atoms": 72, "positions_from_the_learned_potential_A": [[-1.59, 6.96, 7.19], [-3.18, 3.36, 6.96], [-3.18, 4.51, 8.52], [-1.59, 5.61, 8.56], [-1.59, 6.75, 10.17], [-3.18, 7.88, 10.14], [-3.18, 4.5, 11.74], [-1.59, 5.62, 11.74], [-1.59, 6.74, 13.32], [-3.18, 7.87, 13.32], [-0.0, 4.5, 14.91], [-1.59, 5.62, 14.91], [-1.59, 6.74, 16.5], [-3.18, 3.37, 16.5], [-3.18, 4.5, 18.09], [-1.59, 5.62, 18.09], [-1.59, 6.74, 19.68], [-3.18, 7.87, 19.69], [-3.19, 4.49, 21.24], [-1.61, 5.61, 21.27], [-1.61, 6.7, 22.89], [-3.16, 7.94, 22.91], [-3.17, 4.4, 24.43], [-1.56, 5.41, 24.37], [1.59, 2.47, 7.19], [-3.18, 7.86, 6.96], [0.0, 0.02, 8.52], [-4.77, 5.61, 8.56], [1.59, 2.26, 10.17], [0.0, 3.38, 10.14], [0.0, 0.0, 11.74], [-4.77, 5.62, 11.74], [1.59, 2.25, 13.32], [0.0, 3.37, 13.32], [-3.18, 4.5, 14.91], [-4.77, 5.62, 14.91], [1.59, 2.25, 16.5], [-3.18, 7.87, 16.5], [0.0, 0.0, 18.09], [-4.77, 5.62, 18.09], [1.59, 2.26, 19.67], [-0.0, 3.37, 19.67], [-6.34, 4.51, 21.27], [-4.75, 5.63, 21.27], [-4.72, 6.77, 22.84], [0.02, 3.32, 22.78], [0.07, 0.15, 24.47], [-4.67, 5.72, 24.5], [-1.59, 2.47, 7.19], [0.0, 3.36, 6.96], [0.0, 4.51, 8.52], [1.59, 5.61, 8.56], [-1.59, 2.26, 10.17], [-3.18, 3.38, 10.14], [-0.0, 4.5, 11.74], [-1.59, 1.12, 11.74], [-1.59, 2.25, 13.32], [-3.18, 3.37, 13.32], [3.18, 4.5, 14.91], [1.59, 5.62, 14.91], [-1.59, 2.25, 16.5], [-0.0, 3.37, 16.5], [-0.0, 4.5, 18.09], [-1.59, 1.12, 18.09], [-1.59, 2.25, 19.67], [-3.18, 3.36, 19.68], [-0.01, 4.5, 21.24], [1.59, 5.61, 21.26], [-1.61, 2.28, 22.79], [-3.23, 3.34, 22.82], [0.07, 4.28, 24.46], [-1.67, 1.24, 24.47], [-4.62, 4.94, 42.85], [-2.37, 4.73, 43.44], [-1.65, 5.75, 41.42], [-2.46, 7.98, 41.34], [-4.82, 4.63, 39.42], [-2.44, 4.63, 39.45], [-1.65, 5.75, 37.53], [-2.46, 7.98, 37.53], [-4.83, 4.62, 35.62], [-2.46, 4.61, 35.62], [-1.65, 5.75, 33.71], [-2.46, 7.98, 33.71], [-4.83, 4.62, 31.8], [-2.46, 4.61, 31.8], [-1.66, 5.72, 29.89], [-2.44, 7.94, 29.97], [-4.85, 4.61, 28.1], [-2.42, 4.71, 27.9], [-1.42, 6.16, 26.13], [-2.82, 7.96, 26.41], [-1.44, 2.69, 42.85], [0.81, 2.49, 43.44], [1.53, 3.5, 41.42], [0.72, 5.73, 41.34], [-1.65, 2.38, 39.42], [0.74, 2.38, 39.45], [1.53, 3.5, 37.53], [0.72, 5.74, 37.53], [-1.65, 2.37, 35.62], [0.72, 2.36, 35.62], [1.53, 3.5, 33.71], [0.72, 5.74, 33.71], [-1.65, 2.37, 31.8], [0.72, 2.36, 31.8], [1.55, 3.53, 29.89], [0.7, 5.75, 29.84], [-1.6, 2.48, 27.99], [0.69, 2.28, 28.1], [1.33, 2.69, 25.89], [-2.31, 2.31, 25.73]], "relaxed_positions_A": [[-1.59, 6.96, 7.19], [-3.18, 3.36, 6.96], [-3.18, 4.51, 8.52], [-1.59, 5.61, 8.56], [-1.59, 6.75, 10.17], [-3.18, 7.88, 10.14], [-3.18, 4.5, 11.74], [-1.59, 5.62, 11.74], [-1.59, 6.74, 13.32], [-3.18, 7.87, 13.32], [0.0, 4.5, 14.91], [-1.59, 5.62, 14.91], [-1.59, 6.74, 16.5], [-3.18, 3.37, 16.5], [-3.18, 4.5, 18.09], [-1.59, 5.62, 18.09], [-1.59, 6.74, 19.69], [-3.18, 7.88, 19.69], [-3.19, 4.49, 21.25], [-1.61, 5.61, 21.28], [-1.61, 6.7, 22.9], [-3.16, 7.94, 22.91], [-3.16, 4.4, 24.45], [-1.55, 5.41, 24.38], [1.59, 2.47, 7.19], [-3.18, 7.86, 6.96], [0.0, 0.02, 8.52], [-4.77, 5.61, 8.56], [1.59, 2.26, 10.17], [0.0, 3.38, 10.14], [0.0, 0.0, 11.74], [-4.77, 5.62, 11.74], [1.59, 2.25, 13.32], [0.0, 3.37, 13.32], [-3.18, 4.5, 14.91], [-4.77, 5.62, 14.91], [1.59, 2.25, 16.5], [-3.18, 7.87, 16.5], [0.0, 0.0, 18.09], [-4.77, 5.62, 18.09], [1.59, 2.26, 19.68], [-0.0, 3.37, 19.67], [-6.34, 4.51, 21.28], [-4.75, 5.63, 21.27], [-4.71, 6.77, 22.85], [0.02, 3.32, 22.77], [0.08, 0.15, 24.48], [-4.67, 5.72, 24.51], [-1.59, 2.47, 7.19], [0.0, 3.36, 6.96], [0.0, 4.51, 8.52], [1.59, 5.61, 8.56], [-1.59, 2.26, 10.17], [-3.18, 3.38, 10.14], [0.0, 4.5, 11.74], [-1.59, 1.12, 11.74], [-1.59, 2.25, 13.32], [-3.18, 3.37, 13.32], [3.18, 4.5, 14.91], [1.59, 5.62, 14.91], [-1.59, 2.25, 16.5], [0.0, 3.37, 16.5], [0.0, 4.5, 18.09], [-1.59, 1.12, 18.09], [-1.59, 2.25, 19.67], [-3.18, 3.36, 19.67], [-0.01, 4.5, 21.25], [1.58, 5.61, 21.26], [-1.61, 2.27, 22.8], [-3.23, 3.35, 22.82], [0.07, 4.28, 24.46], [-1.67, 1.23, 24.47], [-4.61, 4.92, 42.88], [-2.37, 4.72, 43.47], [-1.64, 5.74, 41.44], [-2.45, 7.97, 41.37], [-4.82, 4.62, 39.45], [-2.44, 4.62, 39.48], [-1.65, 5.73, 37.56], [-2.45, 7.97, 37.56], [-4.83, 4.61, 35.65], [-2.45, 4.6, 35.65], [-1.65, 5.73, 33.74], [-2.45, 7.97, 33.74], [-4.83, 4.61, 31.83], [-2.45, 4.6, 31.83], [-1.66, 5.7, 29.91], [-2.43, 7.93, 29.99], [-4.86, 4.6, 28.12], [-2.43, 4.7, 27.92], [-1.41, 6.15, 26.16], [-2.83, 7.95, 26.41], [-1.43, 2.68, 42.88], [0.81, 2.47, 43.47], [1.53, 3.49, 41.44], [0.73, 5.72, 41.37], [-1.64, 2.37, 39.45], [0.74, 2.37, 39.48], [1.53, 3.49, 37.56], [0.73, 5.72, 37.56], [-1.65, 2.36, 35.65], [0.73, 2.35, 35.65], [1.53, 3.49, 33.74], [0.73, 5.72, 33.74], [-1.65, 2.36, 31.83], [0.73, 2.35, 31.83], [1.56, 3.52, 29.91], [0.71, 5.74, 29.87], [-1.6, 2.47, 28.01], [0.69, 2.27, 28.12], [1.32, 2.69, 25.91], [-2.3, 2.31, 25.74]], "largest_force_eV_per_A": 0.032}, "run_times": ["structure search with the learned potential PET-MAD and D3 (112 atoms): 282 s on 16 vCPUs (AMD EPYC).", "r²SCAN+rVV10 potentials and edges of a bulk crystal in our DFT code, 2 runs (2 atoms): 3 to 6 s each on 16 vCPUs (AMD EPYC).", "HSE06 band edges of a bulk crystal in our DFT code, 2 runs (2 atoms): 4 to 8 s each on 16 vCPUs (AMD EPYC, Intel Xeon).", "r²SCAN+rVV10 relaxation of a slab in our DFT code, 3 runs (40 to 112 atoms): 29 to 172 s each on 16 vCPUs (AMD EPYC).", "r²SCAN+rVV10 single point of a slab in our DFT code, 3 runs (40 to 112 atoms): 17 to 122 s each on 16 vCPUs (AMD EPYC, Intel Xeon)."]}